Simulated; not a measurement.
{"formula": "Cu3Nb14S24", "space_group": "P1", "property": "magnetic ground state among collinear orders", "method": {"name": "r²SCAN", "program": "dft", "known_error": "On metals with no moment on V to Ni or in an f shell in our tests, it told rightly whether a magnet has a net moment or is an antiferromagnet in 4 of 7, gave moments to 7 of 18 that have no magnetic order, and made weak magnets' moments several times too large. Its competing phases and elements may have used any of our builds. Put on one zero, their energies agreed within 0.13 meV per atom in nine of ten, but about one magnetic run in fifty ended in another state."}, "notes": ["The moments are spins alone, and a site's is that within a sphere whose radius is about 0.4 of its atom's shortest bond.", "A label such as Nb9 counts that element's sites, in the structure's order.", "r²SCAN can give a metal moments that are too large, or that the real one lacks, and can choose the wrong order."], "caution": "Some of these results are doubtful; see the notes after them.", "values": {"magnetic_order": "antiferromagnetic", "kind_of_order_is_decided_in_this_method": true, "net_moment_μB_per_formula_unit": 0.0, "site_moments_μB": {"Nb9": [0.7, -0.7], "Nb14": [0.7, -0.7]}, "list_of_orders": [{"order": "spins opposed in all of the Nb14–Nb9 pairs at 3.00 Å, none at 5.87 Å, all at 6.87 Å and none at 12.90 Å (0.5 μB on Nb)", "energy_meV_per_magnetic_atom": -4.0}, {"order": "the ground state's order (spins opposed in all of the Nb14–Nb9 pairs at 3.00 Å, none at 5.87 Å, none at 6.87 Å and all at 12.90 Å)", "energy_meV_per_magnetic_atom": -3.5}, {"order": "spins opposed in all of the Nb14–Nb9 pairs at 3.00 Å, none at 5.87 Å, all at 6.87 Å and all at 12.90 Å (0.5 μB on Nb)", "energy_meV_per_magnetic_atom": -3.2}, {"order": "spins opposed in all of the Nb14–Nb9 pairs at 3.00 Å, none at 5.87 Å, none at 6.87 Å and none at 12.90 Å (0.5 μB on Nb)", "energy_meV_per_magnetic_atom": -2.8}, {"order": "parallel spins (0.2 μB on Nb)", "energy_meV_per_magnetic_atom": 0}]}, "structure": {"cell": {"a": 6.713, "b": 8.87, "c": 12.968, "alpha": 92.49, "beta": 97.81, "gamma": 101.2}, "sites": [["Cu", "1a", 0, 0, 0], ["Cu", "1a", 0.1712, 0.6595, 0.0006], ["Cu", "1a", 0.5879, 0.4326, 0.9263], ["Nb", "1a", 0.0275, 0.4069, 0.7132], ["Nb", "1a", 0.0666, 0.0153, 0.2161], ["Nb", "1a", 0.2004, 0.0769, 0.7101], ["Nb", "1a", 0.2269, 0.6873, 0.2194], ["Nb", "1a", 0.3648, 0.7418, 0.7075], ["Nb", "1a", 0.3907, 0.3501, 0.2169], ["Nb", "1a", 0.5225, 0.4134, 0.7107], ["Nb", "1a", 0.5597, 0.0193, 0.2139], ["Nb", "1a", 0.642, 0.0591, 0.4643], ["Nb", "1a", 0.6913, 0.076, 0.7128], ["Nb", "1a", 0.7323, 0.6898, 0.2185], ["Nb", "1a", 0.8527, 0.7365, 0.7084], ["Nb", "1a", 0.8941, 0.3516, 0.2145], ["Nb", "1a", 0.9471, 0.3688, 0.4635], ["S", "1a", 0.0435, 0.8108, 0.339], ["S", "1a", 0.0456, 0.6132, 0.5877], ["S", "1a", 0.1183, 0.6453, 0.8295], ["S", "1a", 0.1366, 0.4465, 0.0947], ["S", "1a", 0.2031, 0.4748, 0.3405], ["S", "1a", 0.2123, 0.2841, 0.5882], ["S", "1a", 0.2792, 0.307, 0.8347], ["S", "1a", 0.3098, 0.1201, 0.0925], ["S", "1a", 0.376, 0.1434, 0.339], ["S", "1a", 0.385, 0.9528, 0.5853], ["S", "1a", 0.4504, 0.9754, 0.8314], ["S", "1a", 0.4757, 0.7845, 0.0954], ["S", "1a", 0.5448, 0.6163, 0.5867], ["S", "1a", 0.543, 0.8142, 0.3405], ["S", "1a", 0.6181, 0.6504, 0.8339], ["S", "1a", 0.6362, 0.4526, 0.0973], ["S", "1a", 0.707, 0.2891, 0.5897], ["S", "1a", 0.7053, 0.4752, 0.3378], ["S", "1a", 0.7861, 0.3094, 0.8345], ["S", "1a", 0.8011, 0.1187, 0.0932], ["S", "1a", 0.883, 0.9531, 0.59], ["S", "1a", 0.8813, 0.1384, 0.3375], ["S", "1a", 0.9518, 0.9749, 0.8293], ["S", "1a", 0.9657, 0.7796, 0.0919]], "relaxed_in": "r²SCAN", "starting_structure": "a guess, made by putting other elements into another crystal's structure, and relaxing or resizing it with learned potentials"}, "ground_state": {"method": "r²SCAN", "program": "dft", "energy_above_hull_meV_per_atom": 1}, "notes_on_the_results": {"notes": ["By their coarse meshes of k-points, the list's energies can be several meV off.", "Spins are opposed in all of the Nb14–Nb9 pairs at 3.09 Å. The spins form (110) layers 1.8 to 2.9 Å apart, two up and two down.", "This is the lowest state found from 17 collinear starts. The list's distances and energies, per magnetic atom, are from rougher runs with fewer k-points, on the structure relaxed from parallel spins. With the two compared states relaxed and with the full k-points, this state lies 17.2 meV per magnetic atom below parallel spins. The order that is lowest in the list has no final run to set against this one, so the pattern of the opposed spins is in doubt. The list leaves out further states, from −1.6 up. The atoms that count as magnetic here are 1/7 of the Nb.", "This order ends lower than in the list, after a relaxation that shifts atoms by up to 0.04 Å."]}}